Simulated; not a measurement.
{"formula": "Ba7CaIr2O12", "space_group": "R32", "property": "magnetic ordering temperature, exchange couplings and magnons", "method": {"name": "r²SCAN fit to collinear orders' energies, with a classical Monte Carlo", "program": "The DFT code and UppASD 6.0.2", "known_error": "On insulators in our tests, it came within a quarter of the measured ordering temperature for 8 of 17, and was mostly too high."}, "notes": ["These values belong to the calculated collinear order, which may well not be the real one, and another order would have others.", "The couplings are from the energies of collinear orders, with the relaxed crystal held. 12 runs were made, in cells of up to 44 atoms. The k-meshes have 24 to 54 points. The order's distortion, which is averaged out of the structure, is left out of these runs too. It lowers the calculated order, so the model can understate that order's stability and its ordering temperature.", "The Curie–Weiss temperature is much rougher than an ordering temperature, and can have the wrong sign where couplings compete.", "With the same couplings, quantum spins S would have mean-field and Curie–Weiss temperatures (S + 1)/S times as large as these classical ones.", "The values leave out spin–orbit coupling.", "The remaining notes are on the crystal's structure and ground state.", "The ground state's two gaps alone don't show whether spin–orbit coupling has inverted the bands.", "The magnetic orders were compared without spin–orbit coupling, which is strong on Ir, and can change which is lowest.", "r²SCAN can choose the wrong magnetic order, or give one to a crystal that really has none."], "caution": "Some of these results are doubtful; see the notes after them.", "values": {"curie_temperature_K": null}, "structure": {"cell": {"a": 10.262, "c": 12.195}, "sites": [["Ba", "3a", 0, 0, 0], ["Ba", "9d", 0.3645, 0, 0], ["Ba", "9e", 0.6385, 0, 0.5], ["Ca", "3b", 0, 0, 0.5], ["Ir", "6c", 0, 0, 0.2583], ["O", "18f", 0.0202, 0.1739, 0.1599], ["O", "18f", 0.0192, 0.8495, 0.6406]], "relaxed_in": "r²SCAN", "starting_structure": "a guess, made by putting other elements into another crystal's structure, and relaxing or resizing it with learned potentials"}, "ground_state": {"method": "r²SCAN", "program": "dft", "energy_above_hull_meV_per_atom": 8, "magnetic_order": "ferromagnetic", "kind_of_order_is_decided_in_this_method": false}, "notes_on_the_results": {"notes": ["The fit is too poor for any of the figures below to be given as a value. Such a misfit comes from couplings of more than two spins, from orbitals that are filled differently in different orders, or from longer couplings than could be fitted.", "They are fitted to E = −Σ J e·e over pairs of unit vectors, so a positive J favours parallel spins. There are 5 couplings, out to 7.2 Å, which take in those of longer bonds. Of the couplings, 4 are too small to tell from none, and taken as none. The fit misses the energies by 9.2 meV per spin, where those energies span 37 meV per spin. The spins are Ir 1.0 μB, by the orders' net moments.", "The chief couplings in meV, each with the first atom's number of such neighbours: Ir–Ir +5.73 (3 at 6.20 Å).", "All of one atom's couplings add up to: Ir +17.2 meV.", "In the model this order is stable against every small turn, so no spiral, canting or other order lies lower.", "In a classical Monte Carlo (UppASD) it orders at 24 K, against 67 K in mean field. In one direction its order has next to no stiffness, since its layers or chains are hardly coupled or since couplings cancel, and a lone layer or chain of such spins never quite orders. So the Monte Carlo's figure is only an estimate: the temperature at which the order spreads across the finite sample that was simulated, or across one of its layers. Whether and where the real crystal orders would depend on its anisotropy and on quantum fluctuations, which are left out. The Curie–Weiss temperature is +67 K.", "Magnons, by UppASD's linear spin-wave theory without anisotropy: their band is 69 meV wide, and some spins twist almost freely, at least in one direction, so no stiffness is given for the long waves.", "The remaining notes are on the crystal's structure and ground state.", "The magnetic order is undecided, since the lowest states are too close to rank with confidence.", "The gap depends on the order: in r²SCAN and on the same k-points, another state, with opposed spins and no net moment, has a gap that is 0.19 eV wider.", "A distortion to a lower symmetry strains the crystal by up to 0.6% and shifts atoms by up to 0.04 Å, which is averaged out in the structure that is given.", "Without a U, the gap in r²SCAN of a compound with moments on an open d shell can be several times too narrow."]}, "run_times": {"this_property": ["r²SCAN single point, 11 runs (spin-polarised): from 13 s (22 atoms, 54 k-points) to 2.0 min (44 atoms, 30 k-points) on 16 vCPUs (AMD EPYC), summing to 8.6 min.", "r²SCAN single point (22 atoms, 54 k-points, spin-polarised): 60 s on 4 vCPUs (AMD EPYC).", "UppASD, classical Heisenberg Monte Carlo temperature scan with the model's ground state and spin waves (2 spins and 3 couplings per cell, supercells of some thousands of spins): 35 s on 16 vCPUs (AMD EPYC).", "Together these used 2.5 vCPU-hours."]}}